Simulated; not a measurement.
{"series": "Diffusion of In along grain boundaries of Rh (fcc)", "what_changes": "the boundary", "about": "These values are gathered from the members' own records, and the series may have further members that aren't given here. A pair of members is compared in the methods that have both. The methods disagree on it if two put it in opposite orders, each by more than any stated margin, and it's otherwise too close to tell if one is within that margin. Signs are counted likewise. A percentage is null where the mean size is within the margin. Agreement between methods doesn't show that they're right.", "quantities": [{"quantity": "activation energy in the easiest direction, in eV", "methods_and_checks": ["r²SCAN forms and saddles in the DFT code, from a learned potential's search, with the other methods as single points on those structures, scaled to their own lattices. They're at 0 K, with one defect in a small periodic cell. Each activation energy counts from the lowest state in its own cell, so a boundary that binds the mover can have a higher one than the crystal and still carry more. H, B, C, N and O were made to travel only as interstitials. This sort missed its lab check, of activation energies in metals. Differences between guests in one metal were off by 0.41 eV, or 148% of their measured size. Differences between metals' self-diffusion were off by 0.50 eV, or 54% of their measured size. Most guests' measurements are of the triple product, which includes segregation, and were compared with the route's top over the guest in the perfect crystal. The median of three of our higher-energy boundaries stood for a polycrystal. Each was taken in its easiest direction, though a real polycrystal needs the harder ones too."], "members": [{"member": "Σ11 (113)[1-10] symmetric tilt boundary", "r²SCAN": 2.45, "PBEsol": 2.68, "RPBE": 2.26}, {"member": "Σ5 (210)[001] symmetric tilt boundary", "r²SCAN": 2.3, "PBEsol": 2.45, "RPBE": 2.11}, {"member": "Σ5 (310)[001] symmetric tilt boundary", "note": "For In as an interstitial, or on a site beside an interstitial Rh atom, at the boundary: its highest hop along [001] moves 7 atoms at once, by 9.8 Å in all, in a cell only 9.7 Å wide, so its barrier may depend on that width.", "r²SCAN": 1.98, "PBEsol": 2.09, "RPBE": 1.84}], "agreement": {"margin": 0.05, "all methods": {"on_each_member's_sign": {"agree": 3, "disagree": 0}, "on_each_pair's_order": {"agree": 3, "disagree": 0}}, "PBEsol against r²SCAN": {"on_each_member's_sign": {"agree": 3, "disagree": 0}, "on_each_pair's_order": {"agree": 3, "disagree": 0}, "mean_difference": 0.163, "mean_absolute_difference_as_percent_of_the_mean_size": 7.3, "mean_absolute_difference_in_changes_between_members_as_percent_of_their_mean_size": 25.5}, "RPBE against r²SCAN": {"on_each_member's_sign": {"agree": 3, "disagree": 0}, "on_each_pair's_order": {"agree": 3, "disagree": 0}, "mean_difference": -0.173, "mean_absolute_difference_as_percent_of_the_mean_size": 7.7, "mean_absolute_difference_in_changes_between_members_as_percent_of_their_mean_size": 10.6}}}, {"quantity": "segregation energy of the lowest state, in eV (negative where it's bound)", "methods_and_checks": ["r²SCAN forms and saddles in the DFT code, from a learned potential's search, with the other methods as single points on those structures, scaled to their own lattices. They're at 0 K, with one defect in a small periodic cell. Each activation energy counts from the lowest state in its own cell, so a boundary that binds the mover can have a higher one than the crystal and still carry more. H, B, C, N and O were made to travel only as interstitials. This sort missed its lab check, of activation energies in metals. Differences between guests in one metal were off by 0.41 eV, or 148% of their measured size. Differences between metals' self-diffusion were off by 0.50 eV, or 54% of their measured size. Most guests' measurements are of the triple product, which includes segregation, and were compared with the route's top over the guest in the perfect crystal. The median of three of our higher-energy boundaries stood for a polycrystal. Each was taken in its easiest direction, though a real polycrystal needs the harder ones too."], "members": [{"member": "Σ11 (113)[1-10] symmetric tilt boundary", "r²SCAN": -0.35, "PBEsol": -0.38, "RPBE": -0.34}, {"member": "Σ5 (210)[001] symmetric tilt boundary", "r²SCAN": -0.76, "PBEsol": -0.84, "RPBE": -0.75}, {"member": "Σ5 (310)[001] symmetric tilt boundary", "note": "For In as an interstitial, or on a site beside an interstitial Rh atom, at the boundary: its highest hop along [001] moves 7 atoms at once, by 9.8 Å in all, in a cell only 9.7 Å wide, so its barrier may depend on that width.", "r²SCAN": -0.68, "PBEsol": -0.77, "RPBE": -0.68}], "agreement": {"margin": 0.05, "all methods": {"on_each_member's_sign": {"agree": 3, "disagree": 0}, "on_each_pair's_order": {"agree": 3, "disagree": 0}}, "PBEsol against r²SCAN": {"on_each_member's_sign": {"agree": 3, "disagree": 0}, "on_each_pair's_order": {"agree": 3, "disagree": 0}, "mean_difference": -0.0667, "mean_absolute_difference_as_percent_of_the_mean_size": 11.2, "mean_absolute_difference_in_changes_between_members_as_percent_of_their_mean_size": 14.6}, "RPBE against r²SCAN": {"on_each_member's_sign": {"agree": 3, "disagree": 0}, "on_each_pair's_order": {"agree": 3, "disagree": 0}, "mean_difference": 0.00667, "mean_absolute_difference_as_percent_of_the_mean_size": 1.1, "mean_absolute_difference_in_changes_between_members_as_percent_of_their_mean_size": 2.4}}}, {"quantity": "activation energy in the easiest direction less the perfect crystal's, in eV", "methods_and_checks": ["r²SCAN forms and saddles in the DFT code, from a learned potential's search, with the other methods as single points on those structures, scaled to their own lattices. They're at 0 K, with one defect in a small periodic cell. Each activation energy counts from the lowest state in its own cell, so a boundary that binds the mover can have a higher one than the crystal and still carry more. H, B, C, N and O were made to travel only as interstitials. This sort missed its lab check, of activation energies in metals. Differences between guests in one metal were off by 0.41 eV, or 148% of their measured size. Differences between metals' self-diffusion were off by 0.50 eV, or 54% of their measured size. Most guests' measurements are of the triple product, which includes segregation, and were compared with the route's top over the guest in the perfect crystal. The median of three of our higher-energy boundaries stood for a polycrystal. Each was taken in its easiest direction, though a real polycrystal needs the harder ones too."], "members": [{"member": "Σ11 (113)[1-10] symmetric tilt boundary", "r²SCAN": -0.98, "PBEsol": -1.08, "RPBE": -0.9}, {"member": "Σ5 (210)[001] symmetric tilt boundary", "r²SCAN": -1.13, "PBEsol": -1.31, "RPBE": -1.06}, {"member": "Σ5 (310)[001] symmetric tilt boundary", "note": "For In as an interstitial, or on a site beside an interstitial Rh atom, at the boundary: its highest hop along [001] moves 7 atoms at once, by 9.8 Å in all, in a cell only 9.7 Å wide, so its barrier may depend on that width.", "r²SCAN": -1.45, "PBEsol": -1.68, "RPBE": -1.33}], "agreement": {"margin": 0.05, "all methods": {"on_each_member's_sign": {"agree": 3, "disagree": 0}, "on_each_pair's_order": {"agree": 3, "disagree": 0}}, "PBEsol against r²SCAN": {"on_each_member's_sign": {"agree": 3, "disagree": 0}, "on_each_pair's_order": {"agree": 3, "disagree": 0}, "mean_difference": -0.17, "mean_absolute_difference_as_percent_of_the_mean_size": 14.3, "mean_absolute_difference_in_changes_between_members_as_percent_of_their_mean_size": 27.7}, "RPBE against r²SCAN": {"on_each_member's_sign": {"agree": 3, "disagree": 0}, "on_each_pair's_order": {"agree": 3, "disagree": 0}, "mean_difference": 0.09, "mean_absolute_difference_as_percent_of_the_mean_size": 7.6, "mean_absolute_difference_in_changes_between_members_as_percent_of_their_mean_size": 10.6}}}, {"quantity": "activation energy of that mover's dilute flux in the easiest direction less the perfect crystal's, in eV (with the segregation energy counted)", "methods_and_checks": ["r²SCAN forms and saddles in the DFT code, from a learned potential's search, with the other methods as single points on those structures, scaled to their own lattices. They're at 0 K, with one defect in a small periodic cell. Each activation energy counts from the lowest state in its own cell, so a boundary that binds the mover can have a higher one than the crystal and still carry more. H, B, C, N and O were made to travel only as interstitials. This sort missed its lab check, of activation energies in metals. Differences between guests in one metal were off by 0.41 eV, or 148% of their measured size. Differences between metals' self-diffusion were off by 0.50 eV, or 54% of their measured size. Most guests' measurements are of the triple product, which includes segregation, and were compared with the route's top over the guest in the perfect crystal. The median of three of our higher-energy boundaries stood for a polycrystal. Each was taken in its easiest direction, though a real polycrystal needs the harder ones too."], "members": [{"member": "Σ11 (113)[1-10] symmetric tilt boundary", "r²SCAN": -1.33, "PBEsol": -1.46, "RPBE": -1.24}, {"member": "Σ5 (210)[001] symmetric tilt boundary", "r²SCAN": -1.89, "PBEsol": -2.15, "RPBE": -1.81}, {"member": "Σ5 (310)[001] symmetric tilt boundary", "note": "For In as an interstitial, or on a site beside an interstitial Rh atom, at the boundary: its highest hop along [001] moves 7 atoms at once, by 9.8 Å in all, in a cell only 9.7 Å wide, so its barrier may depend on that width.", "r²SCAN": -2.13, "PBEsol": -2.45, "RPBE": -2.01}], "agreement": {"margin": 0.05, "all methods": {"on_each_member's_sign": {"agree": 3, "disagree": 0}, "on_each_pair's_order": {"agree": 3, "disagree": 0}}, "PBEsol against r²SCAN": {"on_each_member's_sign": {"agree": 3, "disagree": 0}, "on_each_pair's_order": {"agree": 3, "disagree": 0}, "mean_difference": -0.237, "mean_absolute_difference_as_percent_of_the_mean_size": 13.3, "mean_absolute_difference_in_changes_between_members_as_percent_of_their_mean_size": 23.8}, "RPBE against r²SCAN": {"on_each_member's_sign": {"agree": 3, "disagree": 0}, "on_each_pair's_order": {"agree": 3, "disagree": 0}, "mean_difference": 0.0967, "mean_absolute_difference_as_percent_of_the_mean_size": 5.4, "mean_absolute_difference_in_changes_between_members_as_percent_of_their_mean_size": 5.0}}}]}